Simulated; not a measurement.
{"material": "TiSi", "structure_type": "FeB type", "space_group": "Pnma (62)", "method": "Plane-wave PAW DFT, on a perfect, fully ordered crystal. r²SCAN, PBEsol and RPBE each relaxed it at 0 K within its space group, and searched its primitive cell for a lower electronic or magnetic state. Each keeps its own lattice. The main method is r²SCAN, whose lattice and moments any further method takes, with no such search. Spin–orbit coupling is left out unless it's named. The values are thermal means at 295 K over the interpolated bands' Fermi surface, of both spins. ρλ is the resistivity times the mean free path if every state has the same path, and at equal specularity and reflection a lower one usually means that walls and grain boundaries cost less. Its mean is that of the mean conductivity. The ballistic conductance is per area of the named plane. Sheets are counted in the double-zone scheme where the space group sticks bands together. These values have no lab check of their own.", "conventional_cell_by_method": {"r²SCAN": {"a_A": 6.5063, "b_A": 3.6314, "c_A": 4.9895}, "PBEsol": {"a_A": 6.4564, "b_A": 3.6188, "c_A": 4.9647}, "RPBE": {"a_A": 6.5873, "b_A": 3.6691, "c_A": 5.0418}}, "primitive_cell_in_r²SCAN": {"vectors_A": [[6.5063, 0.0, 0.0], [0.0, 3.6314, 0.0], [0.0, 0.0, 4.9895]], "fractional_sites": [["Ti", 0.6759, 0.25, 0.3717], ["Ti", 0.3241, 0.75, 0.6283], ["Ti", 0.8241, 0.75, 0.8717], ["Ti", 0.1759, 0.25, 0.1283], ["Si", 0.544, 0.25, 0.8553], ["Si", 0.456, 0.75, 0.1447], ["Si", 0.956, 0.75, 0.3553], ["Si", 0.044, 0.25, 0.6447]]}, "by_method": {"r²SCAN": {"rho_lambda_1e-16_ohm_m2": {"along a": 32.2, "along b": 29.6, "along c": 31.9, "mean": 31.2}, "ballistic_conductance_1e15_S_m2": {"(001)": 0.231, "(100)": 0.235, "(010)": 0.249, "(110)": 0.244, "(101)": 0.238, "(011)": 0.247, "(111)": 0.243, "mean over all planes": 0.24}, "area_of_both_spins_per_A2": 9.8, "mean_speed_1e5_m_s": 3.93, "states_per_eV_and_atom": 0.236}, "PBEsol": {"rho_lambda_1e-16_ohm_m2": {"along a": 30.7, "along b": 28.8, "along c": 30.1, "mean": 29.8}, "ballistic_conductance_1e15_S_m2": {"(001)": 0.244, "(100)": 0.246, "(010)": 0.258, "(110)": 0.253, "(101)": 0.251, "(011)": 0.257, "(111)": 0.253, "mean over all planes": 0.251}, "area_of_both_spins_per_A2": 10.2, "mean_speed_1e5_m_s": 3.76, "states_per_eV_and_atom": 0.252}, "RPBE": {"rho_lambda_1e-16_ohm_m2": {"along a": 31.9, "along b": 30.0, "along c": 31.7, "mean": 31.2}, "ballistic_conductance_1e15_S_m2": {"(001)": 0.232, "(100)": 0.236, "(010)": 0.247, "(110)": 0.242, "(101)": 0.239, "(011)": 0.246, "(111)": 0.243, "mean over all planes": 0.24}, "area_of_both_spins_per_A2": 9.8, "mean_speed_1e5_m_s": 3.58, "states_per_eV_and_atom": 0.267}, "r²SCAN with spin–orbit coupling": {"rho_lambda_1e-16_ohm_m2": {"along a": 32.5, "along b": 29.9, "along c": 32.2, "mean": 31.5}, "ballistic_conductance_1e15_S_m2": {"(001)": 0.228, "(100)": 0.233, "(010)": 0.247, "(110)": 0.241, "(101)": 0.236, "(011)": 0.245, "(111)": 0.241, "mean over all planes": 0.238}, "area_of_both_spins_per_A2": 9.71, "mean_speed_1e5_m_s": 3.9, "states_per_eV_and_atom": 0.236}, "LAK": {"rho_lambda_1e-16_ohm_m2": {"along a": 32.9, "along b": 29.8, "along c": 32.9, "mean": 31.8}, "ballistic_conductance_1e15_S_m2": {"(001)": 0.224, "(100)": 0.23, "(010)": 0.246, "(110)": 0.24, "(101)": 0.232, "(011)": 0.243, "(111)": 0.239, "mean over all planes": 0.236}, "area_of_both_spins_per_A2": 9.61, "mean_speed_1e5_m_s": 4.05, "states_per_eV_and_atom": 0.224}, "TASK": {"rho_lambda_1e-16_ohm_m2": {"along a": 32.5, "along b": 30.2, "along c": 32.9, "mean": 31.8}, "ballistic_conductance_1e15_S_m2": {"(001)": 0.225, "(100)": 0.232, "(010)": 0.245, "(110)": 0.239, "(101)": 0.232, "(011)": 0.242, "(111)": 0.239, "mean over all planes": 0.236}, "area_of_both_spins_per_A2": 9.61, "mean_speed_1e5_m_s": 4.15, "states_per_eV_and_atom": 0.22}, "HSE06": {"rho_lambda_1e-16_ohm_m2": {"along a": 35.9, "along b": 32.7, "along c": 35.7, "mean": 34.7}, "ballistic_conductance_1e15_S_m2": {"(001)": 0.205, "(100)": 0.209, "(010)": 0.224, "(110)": 0.219, "(101)": 0.213, "(011)": 0.223, "(111)": 0.22, "mean over all planes": 0.216}, "area_of_both_spins_per_A2": 8.81, "mean_speed_1e5_m_s": 4.83, "states_per_eV_and_atom": 0.173}}, "mean_rho_lambda": {"range_across_methods_as_percent_of_their_mean": 15.0, "over_copper's_in_the_same_functional": {"r²SCAN": 4.75, "PBEsol": 4.58, "RPBE": 4.51, "r²SCAN with spin–orbit coupling": 4.78, "LAK": 4.83, "TASK": 4.84, "HSE06": 5.27}}, "sheets_in_r²SCAN_at_0_K_with_at_least_1_percent_of_the_area": [{"copies": 2, "form": "closed, around electrons", "percent_of_the_area": 36.0, "mean_speed_1e5_m_s": 3.95}, {"copies": 4, "form": "closed, around holes", "percent_of_the_area": 41.0, "mean_speed_1e5_m_s": 3.56}, {"copies": 2, "form": "closed, around electrons", "percent_of_the_area": 16.0, "mean_speed_1e5_m_s": 4.64}, {"copies": 4, "form": "closed, around electrons", "percent_of_the_area": 5.0, "mean_speed_1e5_m_s": 4.4}, {"copies": 2, "form": "closed, around holes", "percent_of_the_area": 1.6, "mean_speed_1e5_m_s": 3.65}], "percent_of_the_projected_states_within_0.1_eV_of_the_Fermi_level_in_r²SCAN": {"Ti s": 1, "Ti p": 2, "Ti d": 85, "Si s": 1, "Si p": 9, "Si d": 3}, "run_times": ["r²SCAN relaxation of the crystal, with a search for lower electronic states, in the DFT code (8 atoms): 113 s on 16 vCPUs (AMD EPYC).", "PBEsol relaxation of the crystal, with a search for lower electronic states, in the DFT code (8 atoms): 37 s on 32 vCPUs (AMD EPYC).", "RPBE relaxation of the crystal, with a search for lower electronic states, in the DFT code (8 atoms): 36 s on 32 vCPUs (AMD EPYC).", "r²SCAN Fermi surface, in the DFT code (8 atoms): 16 s on 16 vCPUs (AMD EPYC).", "PBEsol Fermi surface, in the DFT code (8 atoms): 10 s on 16 vCPUs (AMD EPYC).", "RPBE Fermi surface, in the DFT code (8 atoms): 9 s on 16 vCPUs (AMD EPYC).", "r²SCAN with spin–orbit coupling Fermi surface, in the DFT code (8 atoms): 30 s on 16 vCPUs (AMD EPYC).", "LAK Fermi surface, in the DFT code (8 atoms): 17 s on 16 vCPUs (AMD EPYC).", "TASK Fermi surface, in the DFT code (8 atoms): 14 s on 16 vCPUs (AMD EPYC).", "HSE06 Fermi surface, in the DFT code (8 atoms): 21 s on 16 vCPUs (AMD EPYC)."]}